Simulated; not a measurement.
{"property": "energy of a planar fault in a random alloy", "host": "Al", "host_structure": "fcc", "alloy": "Al(1−x)Zn(x) at x = 0.333", "fault": "midpoint of the slip by 1/6[1 1 -2] on (1 1 1)", "series": ["The midpoint of the slip by 1/6[1 1 -2] on (1 1 1) in fcc Al(1−x)Zn(x)"], "definition": "The energy is the excess over the same cell before it slips, for each unit of area. The midpoint lies at or near the top of the slip's barrier. It's the mean over six planes, each slipped in turn, with no atoms changing places, and so with no segregation. The alloy is taken as random, in the host's structure, and needn't be stable so.", "method": "r²SCAN, with plane waves and PAW, in a leaning periodic cell of 72 atoms with no vacuum, and one fault in its 14 Å. The cell is a special quasirandom one of our own making, with as many guests in each plane, annealed so that their pairs, and the changes in those on slipping, are near a random alloy's. Its volume and atoms were relaxed. After each slip the atoms and the cell's height relaxed again, with each atomic plane's centre held sideways. The plane waves faded out smoothly about a cutoff of 360 eV, with Gaussian smearing of 0.2 eV, and energies are taken to zero width. It was relaxed on 4×4×3 k-points, and its energy is on 9×9×6. The DFT code's search for lower electronic states ran on each final structure, on the coarser mesh, and included magnetic ones. PBEsol and RPBE repeated every slip as single points on r²SCAN's structures, at 300 and 300 eV. The structures were scaled by 1.005 for PBEsol and 1.018 for RPBE, which brings the pure host to that functional's own volume. There is no spin–orbit coupling, and no vibration or temperature. r²SCAN took 3 such cells, from different seeds, and the energy is their mean. The other methods took the first alone, and add r²SCAN's change from that to the mean. The details below are the first's.", "known_errors": "The energy of slip hasn't been checked against measurements. Denser k-meshes moved three metallic alloys' energies by about 2 mJ/m² or less, which is up to a third of a small one. Six pure metals in this short cell were within 3 mJ/m² of their own records, which is 16% for Ag. Dilute cells from different seeds can be alike, and then understate the error. ", "fault_energy_mJ_per_m2": {"r2SCAN": 181, "PBEsol": 155, "RPBE": 133}, "agreement": "The methods agree on the sign. They span 48, or 31% of their mean size.", "by_cell_r2SCAN_mJ_per_m2": [182, 181, 179], "by_slip_mJ_per_m2": {"r2SCAN": [183, 177, 177, 193, 181, 182], "PBEsol": [156, 153, 150, 168, 155, 154], "RPBE": [136, 129, 134, 137, 133, 135]}, "standard_deviation_of_single_slips_r2SCAN_mJ_per_m2": 5.8, "at_the_fault_r2SCAN": {"on_the_coarser_mesh_mJ_per_m2": 191, "expansion_along_the_normal_ang": 0.09, "bonds_across_a_plane": {"Al–Al": {"count": 13.0, "mean_ang": 2.854}, "Al–Zn": {"count": 11.5, "mean_ang": 2.787}, "Zn–Zn": {"count": 2.7, "mean_ang": 2.741}}}, "before_the_slip_r2SCAN": {"a_ang": 3.965, "a_over_the_host's": 0.9924, "bonds_in_the_cell": {"Al–Al": {"count": 192.0, "mean_ang": 2.813}, "Al–Zn": {"count": 192.0, "mean_ang": 2.798}, "Zn–Zn": {"count": 48.0, "mean_ang": 2.787}}, "cell_ang": [[8.41, -4.856, 0.0], [0.0, 9.711, 0.0], [0.0, 0.0, 13.734]], "atoms_ang": ["Zn 1.389 0.819 1.135", "Al 2.764 3.227 1.135", "Al 4.186 0.799 1.124", "Al 5.592 3.245 1.148", "Al 6.999 0.763 1.153", "Al -0.002 8.091 1.143", "Al 1.399 5.654 1.167", "Al 2.804 -1.608 1.125", "Al 4.227 5.693 1.142", "Zn 5.631 -1.624 1.146", "Zn 7.036 -4.031 1.151", "Zn 0.000 3.217 1.161", "Al 2.770 1.622 3.421", "Al 4.151 4.066 3.443", "Al 5.591 1.630 3.442", "Al 7.014 4.061 3.433", "Al -0.010 6.445 3.453", "Al 1.408 -0.809 3.428", "Zn 2.795 6.474 3.436", "Al 4.231 -0.818 3.411", "Al 5.647 -3.217 3.420", "Zn 7.033 -0.822 3.437", "Zn 0.004 1.632 3.426", "Zn 1.367 4.042 3.438", "Al 0.001 0.023 5.727", "Al 1.395 2.463 5.722", "Al 2.801 0.024 5.730", "Zn 4.197 2.432 5.721", "Al 5.620 0.004 5.713", "Zn 7.016 2.417 5.724", "Zn 0.005 4.845 5.719", "Al 1.392 7.266 5.724", "Zn 2.787 4.855 5.719", "Al 4.198 -2.436 5.712", "Al 5.602 4.848 5.720", "Al 7.014 -2.409 5.736", "Zn 1.381 0.832 8.025", "Al 2.800 3.216 8.003", "Al 4.199 0.793 8.026", "Al 5.618 3.234 7.993", "Al 7.029 0.779 8.000", "Al 0.004 8.105 8.013", "Al 1.403 5.636 8.006", "Al 2.810 -1.613 8.019", "Al 4.213 5.671 8.010", "Zn 5.617 -1.622 8.014", "Zn 7.020 -4.022 8.013", "Zn -0.009 3.218 8.016", "Zn 2.784 1.612 10.301", "Al 4.194 4.035 10.291", "Al 5.615 1.609 10.295", "Al 7.027 4.068 10.293", "Zn 0.018 6.478 10.295", "Al 1.416 -0.778 10.293", "Zn 2.795 6.471 10.296", "Al 4.207 -0.813 10.335", "Al 5.613 -3.230 10.304", "Al 7.015 -0.820 10.297", "Zn 0.002 1.628 10.307", "Al 1.391 4.021 10.300", "Al 0.025 0.033 12.601", "Zn 1.391 2.424 12.590", "Zn 2.796 0.009 12.589", "Al 4.176 2.400 12.570", "Zn 5.595 -0.022 12.597", "Al 7.015 2.412 12.583", "Al 0.009 4.837 12.597", "Al 1.426 7.292 12.566", "Al 2.813 4.863 12.588", "Zn 4.212 -2.413 12.593", "Al 5.619 4.855 12.592", "Al 7.008 -2.413 12.618"]}, "run_times": ["r²SCAN relaxation of the perfect crystal, in the DFT code (1 atoms): 9 s on 8 vCPUs (AMD EPYC).", "r²SCAN relaxation and single point of the perfect alloy, in the DFT code, 3 runs (72 atoms): 511 to 741 s each on 16 vCPUs (AMD EPYC).", "r²SCAN relaxation and single point of the alloy, slipped on one plane, in the DFT code, 18 runs (72 atoms): 354 to 746 s each on 16 vCPUs (AMD EPYC).", "PBEsol search for the perfect crystal's volume, in the DFT code (1 atoms): 4 s on 8 vCPUs (AMD EPYC).", "PBEsol single points on r²SCAN's structures, in the DFT code, 7 runs (72 atoms): 160 to 229 s each on 16 vCPUs (AMD EPYC).", "RPBE search for the perfect crystal's volume, in the DFT code (1 atoms): 5 s on 8 vCPUs (AMD EPYC).", "RPBE single points on r²SCAN's structures, in the DFT code, 7 runs (72 atoms): 177 to 256 s each on 16 vCPUs (AMD EPYC)."]}